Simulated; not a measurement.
{"material": "Pm-3m ZrIr₃(100) on C2/m Al₂O₃(100)", "family": "metals on semiconductors and insulators", "design": {"substrate": "Al2O3 C2/m", "film": "ZrIr3", "fit": 1}, "method": "One abrupt interface between two stoichiometric slabs in vacuum, at 0 K, with the film strained to the substrate. Each crystal was relaxed beforehand in r²SCAN+rVV10 in VASP. The learned potential PET-MAD ranked its faces and endings, and with D3 chose the arrangement, and but for a ferromagnet set the film's thinning and inner displacements and each slab's far face, which DFT holds as they are. r²SCAN+rVV10 in our DFT code (PAW, 480 eV, dipole correction) relaxed up to 6 Å on each side of the interface, and the same atoms of each slab alone, for up to three pairs of endings. The values are those of the pair with the highest work of separation less what its two cuts cost in the potential. Band edges are those of the unstrained bulk crystals in HSE06, plus any spin–orbit shift from r²SCAN in VASP, lined up by the atoms' potentials in each slab's middle, and followed to the interface along any field there.", "check_against_measurements": {"summary": "The barriers were compared with published measurements on 249 pairs, whatever face was measured and with a pair's two barriers related by its measured gap, and were 0.45 eV off for electrons and 0.53 for holes (root mean square), with the largest misses on wide gaps. Their differences between two substrates under one metal beat predicting none, though for electrons only narrowly without the gaps of over 5 eV, but those between two metals on one substrate didn't: they were 0.44 eV off against 0.38, though 70% of those measured at 0.2 eV or more had the right sign. The works were compared with those of 62 pairs, mostly from liquid drops on ceramics or glass and then raised by 28% (the median by which the solid metals' calculated surface energies exceed their liquids' measured surface tensions), and were 0.76 J/m² too high on average, most of all on nitrides, SiC and diamond, and their differences were worse than predicting none (1.04 against 0.54 J/m²). The dipole is unchecked. Where two metals' barriers were calculated to differ by 0.65 eV or more, the measured difference was typically a third of that, so a ranking of metals is the calculation's, and may not hold in real contacts. The 25 electron barriers that were calculated at 0.6 eV or less, with 1.5 eV or more for holes, were 0.5 eV too low on average. About a fifth of the library was added after this comparison: most of its magnets, ordered alloys and semimetals, every crystal of over 24 atoms, and those with Pr, Nd or a noble gas. Eleven electron barriers with those metals, seven of them Cr's, were then 0.77 eV off, or 0.43 without Cr on BN, which was 2.2 eV too low. Three more were stopped unfinished.", "properties": {"electron barrier": {"bar": "missed, with an error in a change of substrate of 0.63 eV, against a bar of 0.40 and 1.31 for predicting no change", "least_change_taken_as_resolved": "0.65 eV"}, "hole barrier": {"bar": "missed, with an error in a change of substrate of 0.80 eV, against a bar of 0.40 and 1.71 for predicting no change", "least_change_taken_as_resolved": "0.8 eV"}}, "failed": {"a barrier's change between two metals on one substrate": "an error of 0.44 eV, against a bar of 0.40 and 0.38 for predicting no change", "work of separation": "an error in a change of 1.04 J/m², against a bar of 0.45 and 0.54 for predicting no change"}}, "known_limit": "Against measurements of liquid metals on crystals with a gap, this method's works of separation did worse than predicting no change. They are those of ideal, clean faces, and can be many times the measured ones, above all on diamond, SiC and nitrides. Where a line on other endings gives only their values, their warnings weren't printed. Such an ending may have a field, charge in its bands, next to no gap or rearranged atoms, as about half of those in a test of junctions did. Our DFT code often warns that a k-mesh, which is shifted off Γ, lacks the crystal's symmetry. For 107 bulk crystals with that warning, the HSE06 gaps were within 0.1 eV of VASP's. Its effect on the slabs is untested.", "warnings": ["Nothing tests whether the two crystals would react, or whether this interface could be grown. Other faces, endings or oxygen contents can give very different values."], "substrate": {"formula": "Al2O3", "space_group": "C2/m", "lattice_lengths_A": [11.754, 2.903, 5.61], "face": "(100)", "cells_in_the_ending": 1, "outer_planes_before_relaxing": "AlO₂, Al at 0.9 Å, O₂ at 2.0 Å", "hse06_gap_eV": 6.64, "spin_orbit_coupling_included": false, "bare_ionisation_energy_eV": 7.94, "bare_electron_affinity_eV": 1.3}, "film": {"formula": "ZrIr3", "space_group": "Pm-3m", "lattice_lengths_A": [3.943, 3.943, 3.943], "face": "(100)", "cells_in_the_ending": 1, "outer_planes_before_relaxing": "ZrIr, Ir₂ at 2.0 Å", "bare_work_function_eV": 4.7}, "fit": "2 cells of ZrIr₃(100) on 2 of Al₂O₃(100), with [01-1] along [001], in 32.6 Å² and 104 atoms; the film is strained by +4.1% and +0.6% in the plane and −1.8% along its normal", "values": {"electron_barrier_eV": 1.85, "hole_barrier_eV": 4.79, "work_of_separation_J_per_m2": 1.54, "shortest_distance_across_A": 2.27, "interface_dipole_eV": 1.56}, "standard_errors": {}, "definitions": {"electron_barrier_eV": "The substrate's conduction edge less the Fermi level.", "hole_barrier_eV": "The Fermi level less the substrate's valence edge.", "work_of_separation_J_per_m2": "The energy to part the interface into two relaxed slabs, with the film still strained.", "shortest_distance_across_A": "The shortest distance between an atom of the substrate and one of the film.", "interface_dipole_eV": "How far joining raises the film's levels against the substrate's, from where a common vacuum level puts them."}, "search": ["the learned potential PET-MAD, with D3's dispersion, relaxed 32 placings of 2 pairs of endings, and has a work of separation of 1.75 J/m² for this one", "Al₂O₃ ends, before relaxing and in one cell of its face, in AlO₂, Al at 0.9 Å, O₂ at 2.0 Å", "ZrIr₃ ends, before relaxing and in one cell of its face, in ZrIr, Ir₂ at 2.0 Å"], "other_endings": ["in the same DFT with ZrIr₃ ending in Ir₂, ZrIr at 2.0 Å, which ranks 0.33 J/m² behind: electron barrier 1.86 eV, hole barrier 4.78 eV, dipole +2.00 eV and work of separation 1.22 J/m²"], "bonding": "shortest distance across 2.27 Å (Ir–O, the film's atom first); contacts within 1.17 times their covalent radii and 0.7 Å of both atoms' shortest: Ir–O 6.1 per nm² at 2.27–2.29 Å, Zr–O 6.1 per nm² at 2.31–2.32 Å, Ir–Al 6.1 per nm² at 2.98 Å", "structure": {"cell_A": [[0.0, 5.61, 0.0], [-5.806, 0.0, 0.0], [0.0, 0.0, 46.08]], "symbols": "O O Al Al O O Al Al O O O O Al Al O O Al Al O O O O Al Al O O Al Al O O O O Al Al O O Al Al O O O O Al Al O O Al Al O O O O Al Al O O Al Al O O O O Al Al O O Al Al O O O O Al Al O O Al Al O O Ir Ir Zr Ir Ir Ir Zr Ir Ir Ir Zr Ir Ir Ir Zr Ir Ir Ir Zr Ir Ir Ir Zr Ir", "substrate_atoms": 80, "positions_from_the_learned_potential_A": [[-1.45, 1.14, 6.65], [-1.45, 4.31, 6.68], [-2.9, 5.53, 6.91], [-1.45, 2.72, 7.49], [-2.9, 2.7, 8.51], [-2.9, 5.56, 8.73], [-1.45, 5.52, 9.7], [-2.9, 2.8, 10.39], [-1.45, 3.97, 10.48], [-1.45, 1.45, 10.59], [-2.9, 2.64, 12.33], [-0.0, 0.11, 12.46], [-1.45, 1.28, 12.5], [-2.9, 4.16, 13.27], [-1.45, 4.11, 14.25], [-1.45, 1.41, 14.36], [-2.9, 1.36, 15.34], [-1.45, 4.23, 16.11], [-2.9, 5.41, 16.15], [-0.0, 2.88, 16.28], [-1.45, 4.06, 18.04], [-1.45, 1.53, 18.16], [-2.9, 2.71, 18.21], [-1.45, 5.59, 18.97], [-2.9, 5.54, 19.96], [-2.9, 2.83, 20.06], [-1.45, 2.78, 21.05], [-2.9, 0.05, 21.81], [-1.45, 1.23, 21.86], [-1.45, 4.31, 21.98], [-2.9, 5.48, 23.76], [-5.8, 2.95, 23.89], [-1.45, 4.13, 23.88], [-2.9, 1.4, 24.69], [-1.45, 1.37, 25.69], [-1.45, 4.23, 25.77], [-5.8, 4.2, 26.72], [-1.45, 1.39, 27.59], [-5.81, 2.68, 27.65], [-5.8, 0.14, 27.57], [-4.35, 1.14, 6.65], [-4.35, 4.31, 6.68], [-5.81, 5.53, 6.91], [-4.35, 2.72, 7.49], [-5.81, 2.7, 8.51], [-5.8, 5.56, 8.73], [-4.35, 5.52, 9.7], [-5.8, 2.8, 10.39], [-4.35, 3.97, 10.48], [-4.35, 1.45, 10.59], [-5.81, 2.64, 12.33], [-2.9, 0.11, 12.46], [-4.35, 1.28, 12.5], [0.0, 4.16, 13.27], [-4.35, 4.11, 14.25], [-4.35, 1.41, 14.36], [0.0, 1.36, 15.34], [-4.35, 4.23, 16.11], [0.0, 5.41, 16.15], [-2.9, 2.88, 16.28], [-4.35, 4.06, 18.04], [-4.35, 1.53, 18.16], [0.0, 2.71, 18.21], [-4.35, 5.59, 18.97], [0.0, 5.54, 19.96], [0.0, 2.83, 20.06], [-4.35, 2.78, 21.05], [0.0, 0.05, 21.81], [-4.35, 1.23, 21.86], [-4.35, 4.31, 21.98], [-5.8, 5.48, 23.76], [-2.9, 2.95, 23.88], [-4.35, 4.13, 23.88], [-5.8, 1.4, 24.68], [-4.35, 1.37, 25.69], [-4.35, 4.23, 25.77], [-2.9, 4.21, 26.72], [-4.35, 1.39, 27.59], [-2.9, 2.65, 27.54], [-2.9, 0.11, 27.66], [-1.45, 1.4, 39.43], [-1.45, 4.2, 39.43], [-2.9, 5.61, 37.61], [-0.0, 5.6, 37.66], [-1.45, 1.4, 35.68], [-1.45, 4.2, 35.68], [-2.91, 0.01, 33.78], [-5.81, 5.59, 33.74], [-1.45, 1.39, 31.79], [-1.45, 4.2, 31.8], [-2.9, 5.5, 29.94], [-0.0, 0.1, 29.83], [-4.35, 4.2, 39.43], [-4.35, 1.39, 39.43], [-5.8, 2.8, 37.61], [-2.9, 2.8, 37.66], [-4.35, 4.2, 35.68], [-4.36, 1.4, 35.68], [-0.0, 2.78, 33.78], [-2.9, 2.8, 33.74], [-4.36, 4.2, 31.8], [-4.35, 1.39, 31.79], [-0.0, 2.9, 29.93], [-2.91, 2.68, 29.82]], "relaxed_positions_A": [[-1.45, 1.14, 6.65], [-1.45, 4.31, 6.68], [-2.9, 5.53, 6.91], [-1.45, 2.72, 7.49], [-2.9, 2.7, 8.51], [-2.9, 5.56, 8.73], [-1.45, 5.52, 9.7], [-2.9, 2.8, 10.39], [-1.45, 3.97, 10.48], [-1.45, 1.45, 10.59], [-2.9, 2.64, 12.33], [0.0, 0.11, 12.46], [-1.45, 1.28, 12.5], [-2.9, 4.16, 13.27], [-1.45, 4.11, 14.25], [-1.45, 1.41, 14.36], [-2.9, 1.36, 15.34], [-1.45, 4.23, 16.11], [-2.9, 5.41, 16.15], [0.0, 2.88, 16.28], [-1.45, 4.06, 18.04], [-1.45, 1.53, 18.16], [-2.9, 2.71, 18.21], [-1.45, 5.59, 18.97], [-2.9, 5.54, 19.96], [-2.9, 2.83, 20.06], [-1.45, 2.78, 21.05], [-2.9, 0.05, 21.81], [-1.45, 1.23, 21.86], [-1.45, 4.31, 21.98], [-2.9, 5.49, 23.75], [-5.81, 2.94, 23.86], [-1.45, 4.12, 23.9], [-2.9, 1.4, 24.7], [-1.45, 1.37, 25.68], [-1.45, 4.23, 25.76], [-5.81, 4.2, 26.74], [-1.45, 1.39, 27.58], [-5.81, 2.68, 27.64], [-5.81, 0.15, 27.56], [-4.35, 1.14, 6.65], [-4.35, 4.31, 6.68], [-5.81, 5.53, 6.91], [-4.35, 2.72, 7.49], [-5.81, 2.7, 8.51], [-5.8, 5.56, 8.73], [-4.35, 5.52, 9.7], [-5.8, 2.8, 10.39], [-4.35, 3.97, 10.48], [-4.35, 1.45, 10.59], [-5.81, 2.64, 12.33], [-2.9, 0.11, 12.46], [-4.35, 1.28, 12.5], [0.0, 4.16, 13.27], [-4.35, 4.11, 14.25], [-4.35, 1.41, 14.36], [0.0, 1.36, 15.34], [-4.35, 4.23, 16.11], [0.0, 5.41, 16.15], [-2.9, 2.88, 16.28], [-4.35, 4.06, 18.04], [-4.35, 1.53, 18.16], [0.0, 2.71, 18.21], [-4.35, 5.59, 18.97], [0.0, 5.54, 19.96], [0.0, 2.83, 20.06], [-4.35, 2.78, 21.05], [0.0, 0.05, 21.81], [-4.35, 1.23, 21.86], [-4.35, 4.31, 21.98], [-5.81, 5.48, 23.75], [-2.9, 2.95, 23.86], [-4.35, 4.12, 23.9], [-5.81, 1.4, 24.7], [-4.35, 1.37, 25.68], [-4.35, 4.23, 25.76], [-2.9, 4.21, 26.74], [-4.35, 1.4, 27.58], [-2.9, 2.64, 27.54], [-2.9, 0.11, 27.66], [-1.45, 1.4, 39.39], [-1.45, 4.2, 39.4], [-2.9, 5.61, 37.58], [-0.0, 5.6, 37.62], [-1.45, 1.4, 35.64], [-1.45, 4.2, 35.64], [-2.9, -0.0, 33.74], [-5.81, 5.61, 33.75], [-1.45, 1.4, 31.79], [-1.45, 4.2, 31.78], [-2.9, 5.55, 29.96], [-0.0, 0.08, 29.83], [-4.35, 4.2, 39.39], [-4.35, 1.39, 39.4], [-5.8, 2.8, 37.58], [-2.9, 2.8, 37.62], [-4.35, 4.2, 35.64], [-4.36, 1.4, 35.64], [-0.0, 2.8, 33.74], [-2.9, 2.8, 33.75], [-4.36, 4.2, 31.78], [-4.36, 1.4, 31.79], [-0.0, 2.86, 29.96], [-2.9, 2.71, 29.83]], "largest_force_eV_per_A": 0.066}, "run_times": ["structure search with the learned potential PET-MAD and D3 (104 atoms): 192 s on 16 vCPUs (AMD EPYC).", "r²SCAN+rVV10 potentials and edges of a bulk crystal in our DFT code (10 atoms): 5 s on 16 vCPUs (Intel Xeon).", "HSE06 band edges of a bulk crystal in our DFT code (10 atoms): 27 s on 16 vCPUs (Intel Xeon).", "r²SCAN+rVV10 relaxation of a slab in our DFT code, 5 runs (24 to 104 atoms): 30 to 321 s each on 16 vCPUs (AMD EPYC).", "r²SCAN+rVV10 single point of a slab in our DFT code, 5 runs (24 to 104 atoms): 16 to 145 s each on 16 vCPUs (AMD EPYC)."]}